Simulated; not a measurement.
{"property": "cleavage with guests", "host": "GaN", "host_structure": "wurtzite", "plane": "(1 0 -1 0)", "guest": "C on N sites", "coverage": "1.51 per nm², which is 1 in 4 of the plane's own cells", "series": ["The cleavage of wurtzite GaN on (1 0 -1 0), with guests on N sites, 1 in 4 cells", "The cleavage of wurtzite GaN on (1 0 -1 0), with C on N sites"], "definition": "The guests lie in an ordered sheet at the cut. The work of separation is the energy to part the crystal at a cut, per unit area, and so is the sum of the two new faces' energies. The rigid one moves the two sides apart with no atom relaxed, and the traction is its slope with the opening. The relaxed work's change for each guest is the guest's energy on the new face less that in the crystal, which is the segregation energy in Rice and Wang's theory of embrittlement. A negative one weakens the crystal. The number of guests is fixed, as in a fast fracture, and every cell is neutral. The relaxed work takes them from their lowest form in the crystal to their lowest on a face, and the rigid one parts the crystal as it has relaxed around them. The rigid values are those of one cut. The cut one layer further along, or one that leaves the guests on the other half, can be weaker. Other defects of the same atoms in the crystal, such as an interstitial guest beside a vacancy, weren't searched, and may be lower. The z axis is the plane's normal, so a slab's upper face is (1 0 -1 0).", "method": "r²SCAN in VASP 6.6.1 (a patched build), on 64 sites that are 11.0 Å thick, in a cell of 8.22 × 8.22 Å at 78°, with about 12.5 Å of vacuum once they're apart. The learned potential PET-MAD ranked the plane's cuts, of which r²SCAN's lowest was taken, and searched the clean faces for a reconstruction in this cell. It then relaxed the guest from the faces' outermost N sites, and from each sort of N site in the crystal, in 54 relaxations. r²SCAN relaxed the lowest forms, and every value and structure here is DFT's. In the crystal the plane's lattice and the cell's lean were held, and its height relaxed on the coarser mesh, so the traction at no opening isn't quite zero. Moments were tried with the guest in the crystal and on a face. Proposed forms in which a layer peels off were left out, since in a metastable crystal they begin another phase. So were clean faces on which the search's heat or hard shakes had put an atom on another element's site, or sunk one metal below another, which takes diffusion. The slab's middle, with 16 of its atoms, was held as in the crystal. The rest was relaxed on 8 k-points, and the energy is on 15 k-points, with Gaussian smearing of 0.1 eV and, where its faces differ, a dipole correction. A relaxation had that only if the slab has a gap and its two vacuum levels differ by over 1 eV. The closed cell has the same points in the plane, and its cut was opened by lengthening its third vector, with fewer points along that as it opens. All values are from plane waves to 600 eV and the PAW datasets Ga_h, N_GW_new and C_GW_new. Stresses were corrected for the basis's Pulay stress. Moments, parallel on each face, were tried on the atoms that lose bonds, in the rigid cut and in any low slab with a gap under 0.6 eV. A magnetic state is given if it's over 4 meV lower, so where moments are just setting in, a traction can be too high by a few per cent of the peak. PBEsol and r²SCAN+rVV10 repeated the key energies, and the traction at r²SCAN's peak, as single points on its structures, strained to their own lattices, but for r²SCAN+rVV10, which is on r²SCAN's. HSE06 repeated the relaxed work on the unstrained structures and 4 k-points, with r²SCAN's change to the finer mesh added. The other functionals had the starting moments of r²SCAN's magnetic states, and tried no others. But where the guest's odd electron had no moment, HSE06 was also run with the cell's moment held at 1 μB, and the lower state is given. Holding it lowered the closed cell by 0.13 eV. Bader's charges are from critic2. Neighbours are listed out to 2.38 Å, or to 1.22 times the nearest one's distance if that is more, and gaps are those on the k-mesh. There is no spin–orbit coupling, zero-point motion or temperature.", "known_errors": "Values of this sort haven't been checked against measurements. In a few tests, a finer k-mesh, a thicker slab or single points in a second code, our DFT code, moved a guest's change in the relaxed work by about 0.01 eV, or under 1% of its cell's work. A harder search of 9 random cases moved none by over 0.01 eV. Those forms are included, but a face, or a guest on a site, may have a lower one too. The changes in the rigid work and the traction depend far more on the guest's form, and on how it lies to the cut: with N in AlN, two equally low forms give the first as 0.0 and −1.0 eV. ", "change_in_the_relaxed_work_eV_per_guest": {"r2SCAN": -0.8, "PBEsol": -0.43, "r2SCAN+rVV10": -0.8, "HSE06": -1.07}, "agreement_on_that_change": "The methods agree on the sign. They span 0.64 eV, or 83% of their mean size.", "change_in_the_relaxed_work_percent": {"r2SCAN": -5.2, "PBEsol": -2.9, "r2SCAN+rVV10": -4.7, "HSE06": -7.2}, "change_in_the_rigid_work_eV_per_guest": {"r2SCAN": -0.89, "PBEsol": -0.52, "r2SCAN+rVV10": -0.89}, "change_in_the_peak_traction_percent": {"r2SCAN": -3.9, "PBEsol": -1.7, "r2SCAN+rVV10": -3.5}, "agreement_on_the_traction's_change": "The methods agree on the sign. They span 2.2 percentage points, or 73% of their mean size.", "relaxed_work_of_separation_J_per_m2": {"with_guests": {"r2SCAN": 3.52, "PBEsol": 3.44, "r2SCAN+rVV10": 3.93, "HSE06": 3.32}, "clean": {"r2SCAN": 3.71, "PBEsol": 3.55, "r2SCAN+rVV10": 4.13, "HSE06": 3.58}}, "peak_traction_GPa": {"with_guests": {"r2SCAN": 35.9, "PBEsol": 35.4, "r2SCAN+rVV10": 37.2}, "clean": {"r2SCAN": 37.4, "PBEsol": 36.0, "r2SCAN+rVV10": 38.6}}, "cut": {"bonds_broken_in_the_cell": "8 Ga–N of 1.95 Å", "outermost_atoms": "4 Ga + 4 N on both faces", "gap_between_its_atomic_planes_ang": 1.84}, "perfect_crystal_r2SCAN": {"space_group": "P6_3mc (186)", "conventional_cell_to_which_the_indices_refer": {"a_ang": 3.187, "c_ang": 5.192, "gamma": 120.0}, "gap_eV": 2.31, "atoms": [{"element": "Ga", "neighbours_ang": "4 N at 1.950", "bader_charge_e": 1.63}, {"element": "N", "neighbours_ang": "4 Ga at 1.950", "bader_charge_e": -1.63}]}, "guest_in_the_crystal_r2SCAN": {"distance_from_the_cut's_middle_ang": 0.92, "neighbours_ang": "4 Ga at 1.951", "bader_charge_e": -1.53, "expansion_along_the_normal_ang": 0.02, "gap_eV": 0.0, "starts_on_the_coarser_mesh": [{"start": "one of the search's", "ended": "as the one given"}, {"start": "a shake of the best", "energy_eV": 0.0}], "structure": {"cell_ang": [[6.375, -5.192, 0.0], [6.375, 5.192, 0.0], [0.0, 0.0, 11.064]], "atoms_ang": ["Ga 0.000 -0.005 0.925", "N 0.000 -1.976 0.938", "Ga 1.598 -2.598 1.846", "N 1.599 -4.552 1.846", "Ga 1.595 -0.002 3.700", "N 1.595 -1.958 3.690", "Ga 3.189 -2.600 4.607", "N 3.182 -4.554 4.611", "Ga 3.195 -0.004 6.450", "N 3.190 -1.958 6.448", "Ga 4.781 -2.599 7.382", "N 4.766 -4.554 7.363", "Ga 4.786 0.009 9.214", "N 4.776 -1.932 9.212", "Ga 6.375 -2.601 10.146", "Ga 3.181 0.000 0.922", "N 3.190 -1.958 0.920", "Ga 4.787 -2.597 1.841", "N 4.775 -4.554 1.868", "Ga 4.782 -0.003 3.685", "N 4.782 -1.958 3.687", "Ga 6.375 -2.598 4.611", "N 6.375 -4.554 4.618", "Ga 6.375 -0.004 6.448", "N 6.375 -1.960 6.454", "Ga 7.969 -2.599 7.382", "N 7.983 -4.554 7.363", "Ga 7.964 0.009 9.214", "N 7.974 -1.932 9.212", "Ga 9.552 -2.597 10.139", "N 9.574 -4.552 10.143", "Ga 6.375 0.012 0.925", "N 6.375 -1.930 0.932", "Ga 7.962 -2.597 1.841", "N 7.975 -4.554 1.868", "Ga 7.968 -0.003 3.685", "N 7.968 -1.958 3.687", "Ga 9.560 -2.600 4.607", "N 9.567 -4.554 4.611", "Ga 9.555 -0.004 6.450", "N 9.559 -1.958 6.448", "Ga 11.155 -2.598 7.368", "N 11.160 -4.552 7.369", "Ga 11.161 -0.008 9.219", "N 11.143 -1.975 9.208", "Ga 12.750 -2.580 10.143", "N 12.750 -4.540 10.144", "Ga 9.569 0.000 0.922", "N 9.560 -1.958 0.920", "Ga 11.151 -2.598 1.846", "N 11.150 -4.552 1.846", "Ga 11.155 -0.002 3.700", "N 11.154 -1.958 3.690", "Ga 12.750 -2.598 4.608", "N 12.750 -4.554 4.607", "Ga 12.750 0.003 6.464", "N 12.750 -1.955 6.450", "Ga 14.344 -2.598 7.368", "N 14.339 -4.552 7.369", "Ga 14.339 -0.008 9.219", "N 14.356 -1.975 9.208", "Ga 15.947 -2.597 10.139", "N 15.925 -4.552 10.143", "C 6.375 -4.549 10.149"]}}, "guest_on_a_face_r2SCAN": {"face": "upper", "height_over_the_host's_outermost_atom_ang": 0.0, "neighbours_ang": "1 Ga at 1.891, 2 Ga at 1.934", "bader_charge_e": -1.21, "moment_muB": 0.44, "slab_gap_eV": 1.46, "ionisation_energy_of_the_highest_filled_level_which_may_be_a_surface_state_eV": {"upper_face": 5.32, "lower_face": 5.45}, "moment_muB_per_cell": 1.0, "starts_on_the_coarser_mesh": [{"start": "one of the search's", "energy_eV": 0.57, "face": "upper", "height_over_the_host's_outermost_atom_ang": -0.02, "neighbours_ang": "1 Ga at 1.884, 2 Ga at 1.924"}, {"start": "a trial of moments", "ended": "as the one given"}, {"start": "a shake of the best", "energy_eV": 0.0}], "structure": {"cell_ang": [[6.375, -5.192, 0.0], [6.375, 5.192, 0.0], [0.0, 0.0, 21.7]], "atoms_ang": ["Ga 0.000 -0.168 6.524", "N 0.000 -1.964 6.283", "Ga 1.594 -2.585 7.080", "N 1.594 -4.536 7.155", "Ga 1.594 -0.026 9.056", "N 1.594 -1.971 9.022", "Ga 3.187 -2.597 9.930", "N 3.187 -4.552 9.930", "Ga 3.187 -0.001 11.771", "N 3.187 -1.956 11.771", "Ga 4.786 -2.622 12.652", "N 4.782 -4.569 12.692", "Ga 4.785 0.015 14.596", "N 4.777 -1.929 14.537", "Ga 6.375 -2.673 15.258", "Ga 3.187 -0.167 6.524", "N 3.187 -1.964 6.283", "Ga 4.781 -2.585 7.079", "N 4.781 -4.536 7.154", "Ga 4.782 -0.026 9.058", "N 4.781 -1.971 9.022", "Ga 6.375 -2.597 9.930", "N 6.375 -4.552 9.930", "Ga 6.375 -0.001 11.771", "N 6.375 -1.956 11.771", "Ga 7.964 -2.622 12.652", "N 7.967 -4.569 12.692", "Ga 7.964 0.015 14.596", "N 7.972 -1.929 14.537", "Ga 9.547 -2.785 15.175", "N 9.593 -4.576 15.434", "Ga 6.375 -0.167 6.525", "N 6.375 -1.963 6.282", "Ga 7.968 -2.585 7.079", "N 7.968 -4.536 7.154", "Ga 7.968 -0.026 9.058", "N 7.968 -1.971 9.022", "Ga 9.562 -2.597 9.930", "N 9.562 -4.552 9.930", "Ga 9.562 -0.001 11.771", "N 9.562 -1.956 11.771", "Ga 11.153 -2.620 12.639", "N 11.156 -4.563 12.666", "Ga 11.115 -0.021 14.640", "N 11.141 -1.971 14.540", "Ga 12.749 -2.777 15.160", "N 12.749 -4.573 15.407", "Ga 9.562 -0.167 6.524", "N 9.562 -1.964 6.283", "Ga 11.156 -2.585 7.080", "N 11.155 -4.536 7.155", "Ga 11.155 -0.026 9.056", "N 11.156 -1.971 9.022", "Ga 12.749 -2.597 9.930", "N 12.749 -4.552 9.930", "Ga 12.749 -0.001 11.771", "N 12.749 -1.956 11.771", "Ga 14.346 -2.620 12.639", "N 14.343 -4.563 12.666", "Ga 14.384 -0.021 14.640", "N 14.358 -1.971 14.540", "Ga 15.952 -2.785 15.175", "N 15.906 -4.576 15.434", "C 6.375 -4.556 15.438"]}}, "clean_slab_r2SCAN": {"slab_gap_eV": 1.92, "ionisation_energy_of_the_highest_filled_level_which_may_be_a_surface_state_eV": 5.81, "largest_move_from_the_crystal's_sites_ang": 0.32}, "rigid_opening_with_guests_r2SCAN": {"columns": ["opening_ang", "energy_J_per_m2", "traction_GPa", "gap_eV", "largest_moment_muB"], "rows": ["0 | 0.0 | 0.18 | 0.0 | –", "0.25 | 0.484 | 31.9 | 0.0 | –", "0.45 | 1.171 | 35.9 | 0.0 | 0.24", "0.65 | 1.865 | 33.4 | 0.0 | 0.29", "0.9 | 2.623 | 27.1 | 0.19 | 0.33", "1.4 | 3.629 | 14.2 | 0.42 | 0.39", "2.2 | 4.279 | 4.29 | 0.31 | 0.43", "apart | 4.562 | – | 0.41 | 0.44"]}, "rigid_opening_clean_r2SCAN": {"columns": ["opening_ang", "energy_J_per_m2", "traction_GPa", "gap_eV"], "rows": ["0 | 0.0 | 0.19 | 2.31", "0.25 | 0.491 | 32.5 | 2.12", "0.45 | 1.204 | 37.4 | 1.92", "0.65 | 1.931 | 35.0 | 1.71", "0.9 | 2.73 | 28.5 | 1.45", "1.4 | 3.792 | 15.0 | 1.02", "2.2 | 4.479 | 4.8 | 0.72", "apart | 4.778 | – | 0.74"]}, "run_times": ["r²SCAN relaxation of the crystal, in VASP (4 atoms): 266 s on 16 vCPUs (AMD EPYC).", "a search of cuts and their faces on the learned potential PET-MAD (16 atoms): 116 s on 16 vCPUs (AMD EPYC).", "r²SCAN relaxation of a slab, in VASP (16 atoms): 957 s on 16 vCPUs (AMD EPYC).", "r²SCAN relaxation of a slab, from a shake, in VASP (16 atoms): 682 s on 16 vCPUs (AMD EPYC).", "a search of faces in a wider cell on the learned potential PET-MAD (64 atoms): 796 s on 16 vCPUs (AMD EPYC).", "r²SCAN relaxation of a slab, in VASP, 4 runs (64 atoms): 1,325 to 3,516 s each on 32 vCPUs (AMD EPYC, Intel Xeon).", "r²SCAN relaxation of a slab, from a shake, in VASP, 2 runs (64 atoms): 5,684 to 7,506 s each on 32 vCPUs (AMD EPYC).", "a search of a guest's sites on the learned potential PET-MAD (64 atoms): 318 s on 16 vCPUs (AMD EPYC).", "r²SCAN single point of the closed cell, in VASP, 5 runs (64 atoms): 371 to 6,032 s each on 32 vCPUs (AMD EPYC, Intel Xeon).", "r²SCAN single point of a slab, in VASP, 6 runs (64 atoms): 1,349 to 6,153 s each on 32 vCPUs (AMD EPYC, Intel Xeon).", "r²SCAN single point of a partly opened cut, in VASP, 12 runs (64 atoms): 931 to 7,910 s each on 32 vCPUs (AMD EPYC, Intel Xeon).", "PBEsol relaxation of the crystal, in VASP (4 atoms): 34 s on 16 vCPUs (AMD EPYC).", "PBEsol single point of the closed cell, in VASP, 2 runs (64 atoms): 450 to 658 s each on 32 vCPUs (AMD EPYC, Intel Xeon).", "PBEsol single point of a slab, in VASP, 4 runs (64 atoms): 1,044 to 2,382 s each on 32 vCPUs (AMD EPYC, Intel Xeon).", "PBEsol single point of a partly opened cut, in VASP, 3 runs (64 atoms): 614 to 2,621 s each on 32 vCPUs (AMD EPYC, Intel Xeon).", "r²SCAN+rVV10 single point of the closed cell, in VASP, 2 runs (64 atoms): 1,183 to 2,892 s each on 32 vCPUs (AMD EPYC).", "r²SCAN+rVV10 single point of a slab, in VASP, 4 runs (64 atoms): 1,398 to 4,138 s each on 32 vCPUs (AMD EPYC, Intel Xeon).", "r²SCAN+rVV10 single point of a partly opened cut, in VASP, 2 runs (64 atoms): 1,674 to 11,197 s each on 32 vCPUs (AMD EPYC, Intel Xeon).", "HSE06 single point of the closed cell, in VASP, 3 runs (64 atoms): 3,722 to 13,175 s each on 32 vCPUs (AMD EPYC).", "HSE06 single point of a slab, in VASP, 2 runs (64 atoms): 10,898 to 20,137 s each on 32 vCPUs (AMD EPYC).", "r²SCAN relaxation of the crystal with its guest, in VASP (64 atoms): 3,231 s on 32 vCPUs (AMD EPYC).", "r²SCAN trial of moments, in VASP (64 atoms): 1,424 s on 32 vCPUs (AMD EPYC).", "r²SCAN relaxation of the crystal with its guest, from a shake, in VASP (64 atoms): 4,703 s on 32 vCPUs (AMD EPYC)."]}